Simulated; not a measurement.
{"property": "ideal shear strength", "host": "PtAl2", "host_structure": "fluorite-type", "load": "shear on (1 1 0) along [0 0 1]", "series": ["Ideal strengths of fluorite-type PtAl2", "The ideal strength of fluorite-type crystals in shear on (1 1 0) along [0 0 1]"], "definition": "The crystal's (1 1 0) planes, whose normal is z, are sheared evenly towards [0 0 1], which is x, with its atoms and the other five stresses relaxed. The ideal strength is the first peak of the true stress against the engineering strain, along a path that keeps the cell's periodicity and the symmetry that the load leaves. It is an upper bound for a crystal with no defects, and real ones usually fail far below it.", "method": "r²SCAN, PBEsol and RPBE each relaxed the crystal and followed its own path, in VASP 6.6.1 (a patched build), in a cell of 3 atoms with 2,744 k-points and Methfessel–Paxton smearing of 0.2 eV. All values are from plane waves to 600 eV and the PAW datasets Pt_sv_GW and Al. Stresses were corrected for the basis's Pulay stress. An optimiser of ours relaxed whatever the load's symmetry leaves free, until what was left should change the stress by about 1% or 0.02 GPa, though a point, even the peak, can be some 6% high where the crystal is about to give way. The highest point was then nudged, within that symmetry, and relaxed again more tightly. A fall of under 2% or 0.12 GPa isn't counted as a peak. The peak is the highest calculated point, so its strain can be off by half a step, and its stress can be about 2% low. The runs had no spin, and at the highest stress a start from parallel moments found no lower state. r²SCAN's path was tested near its highest stress, and further back if it was unstable there. The test took the phonons by finite displacements (Phonopy), at the 8 wavevectors of a supercell of 24 atoms with 168 k-points, and long waves in every direction from the elastic constants under that stress. It misses instabilities at other wavevectors, and any that has healed by that strain. Wavevectors are in the conventional cell's reciprocal vectors. There is no spin–orbit coupling, zero-point motion or temperature.", "known_errors": "On the cases calculated so far, the main method missed its check against published measurements, most of them taken from abstracts or at second hand: a crystal's lowest limit in shear differed from the stress at an indenter's first pop-in by 38% (1.9 GPa) at the median of 22 crystals, and was the higher in 12, and the order was right in 83% of the pairs whose measurements differ by over 30%. In a sample of cases, a finer k-mesh with less smearing moved most peaks by under 1%, but several metals' by up to 7%. Where a curve pauses, the mesh can also decide whether that pause counts as the first peak, and so change the value severalfold. Single points in a second code, our DFT code, on the same structures gave most peak stresses within 2%, and all over 1 GPa within 6%. A metal's first slope is less certain than its peak. ", "peak_stress_GPa": {"r2SCAN": 7.27, "PBEsol": 5.67, "RPBE": 5.73}, "agreement": "The methods span 1.6 GPa, or 26% of their mean size.", "strain_at_the_peak_percent": {"r2SCAN": 35.0, "PBEsol": 30.2, "RPBE": 31.5}, "how_the_path_ends": {"r2SCAN, PBEsol and RPBE": "The stress passes through a smooth peak."}, "earlier_instability": "In r²SCAN the path becomes unstable at about 10.0% strain and 4.28 GPa, which is 59% of its highest stress, by a soft phonon at q = (0.5, 0.5, -0.5). Beyond that the crystal would leave this path. It may fail there, or turn into a less symmetric form that carries more, which wasn't followed.", "peak_stress_over_modulus_under_this_load_r2SCAN": 0.145, "unstrained_crystal": {"space_group": "Fm-3m (225)", "conventional_cell_to_which_the_indices_refer": {"r2SCAN": {"a_ang": 5.899}, "PBEsol": {"a_ang": 5.896}, "RPBE": {"a_ang": 5.977}}, "modulus_under_this_load_from_the_elastic_constants_r2SCAN_GPa": 50, "the_same_from_a_parabola_through_the_path's_first_three_points_r2SCAN_GPa": 53, "structure_r2SCAN": {"cell_ang": [[2.949, -2.086, 2.086], [2.949, 2.086, 2.086], [0.0, 0.0, 4.171]], "atoms_ang": ["Pt 0.000 0.000 0.000", "Al 1.475 0.000 2.086", "Al 4.424 0.000 6.257"]}}, "path_r2SCAN": {"columns": ["strain_percent", "stress_GPa", "energy_meV_per_atom", "volume_change_percent", "strain_along_z_percent", "the_Al–Al_bond_that_stretches_most_ang"], "rows": ["0.0 | 0.0 | 0.0 | 0.0 | 0.0 | 2.949", "1.4 | 0.71 | 0.5 | 0.0 | 0.0 | 2.967", "3.5 | 1.67 | 3.2 | 0.0 | 0.1 | 2.998", "7.0 | 3.26 | 12.5 | -0.1 | 0.5 | 3.054", "10.5 | 4.43 | 27.3 | -0.2 | 1.2 | 3.121", "14.0 | 5.32 | 46.0 | -0.4 | 1.8 | 3.192", "17.5 | 5.7 | 67.2 | -0.7 | 2.4 | 3.268", "21.0 | 6.03 | 89.8 | -1.1 | 2.9 | 3.339", "24.5 | 6.47 | 114.2 | -1.6 | 3.1 | 3.407", "28.0 | 6.82 | 139.9 | -2.2 | 3.3 | 3.478", "31.5 | 7.23 | 167.3 | -3.0 | 3.2 | 3.545", "35.0 | 7.27 | 195.8 | -4.0 | 3.1 | 3.615", "38.5 | 7.19 | 227.0 | -5.4 | 2.5 | 3.709", "42.0 | -4.34 | 246.0 | -10.5 | -0.3 | 4.08"]}, "tests_of_stability_r2SCAN": {"columns": ["strain_percent", "lowest_phonon", "stiffness_of_the_softest_long_wave_GPa"], "rows": ["7.0 | 1.30 THz at q = (0.5, 0.5, -0.5) | 17.8", "10.5 | 0.50i THz at q = (0.5, 0.5, -0.5) | 4.0", "14.0 | 1.37i THz at q = (0.5, 0.5, -0.5) | -1.7", "21.0 | 2.09i THz at q = (0.5, 0.5, -0.5) | -16.6", "31.5 | 2.33i THz at q = (0.5, 0.5, -0.5) | -16.4"]}, "path_PBEsol_strain_percent_and_stress_GPa": "0.0 0.0; 1.4 0.67; 3.5 1.57; 7.0 3.04; 10.5 4.08; 14.0 4.87; 17.5 5.11; 21.0 5.28; 24.5 5.47; 28.0 5.57; 30.2 5.67; 31.5 5.64; 33.2 5.46; 35.0 5.13", "path_RPBE_strain_percent_and_stress_GPa": "0.0 0.0; 1.4 0.63; 3.5 1.45; 7.0 2.82; 10.5 3.82; 14.0 4.58; 17.5 4.86; 21.0 5.03; 24.5 5.27; 28.0 5.54; 31.5 5.73; 33.2 5.65; 35.0 5.5", "at_the_highest_stress_r2SCAN": {"space_group": "C2/m (12)", "stresses_xx_yy_zz_yz_xz_xy_GPa_tension_positive": [-0.02, -0.01, -0.02, 0.0, 7.27, 0.0], "bonds_in_the_cell_with_their_lengths_unstrained_and_here_ang": ["2 Al–Al: 2.95 to 3.62", "2 Pt–Al: 2.55 to 2.74", "4 Pt–Al: 2.55 to 2.56", "2 Pt–Al: 2.55 to 2.54", "3 Al–Al: 2.95 to 2.74", "1 Al–Al: 2.95 to 2.70"], "structure": {"cell_ang": [[3.372, -2.17, 2.15], [3.372, 2.17, 2.15], [1.46, 0.0, 4.299]], "atoms_ang": ["Pt 0.000 0.000 0.000", "Al 2.042 0.000 1.827", "Al 6.161 0.000 6.771"]}}, "run_times": ["r²SCAN relaxation of the crystal, in VASP (3 atoms): 270 s on 16 vCPUs (AMD EPYC).", "r²SCAN relaxations along the path, in VASP, 4 runs (3 atoms): 555 to 1,824 s each on 16 vCPUs (AMD EPYC, Intel Xeon).", "r²SCAN single point at the peak, and a trial of moments, in VASP (3 atoms): 554 s on 16 vCPUs (AMD EPYC).", "r²SCAN phonons and stiffness of the unstrained crystal, in VASP (24 atoms): 1,418 s on 32 vCPUs (AMD EPYC).", "r²SCAN phonons and stiffness of the strained crystal, in VASP, 5 runs (24 atoms): 5,972 to 10,559 s each on 32 vCPUs (AMD EPYC, Intel Xeon).", "PBEsol relaxation of the crystal, in VASP (3 atoms): 20 s on 16 vCPUs (Intel Xeon).", "PBEsol relaxations along the path, in VASP (3 atoms): 1,073 s on 16 vCPUs (AMD EPYC).", "RPBE relaxation of the crystal, in VASP (3 atoms): 33 s on 16 vCPUs (AMD EPYC).", "RPBE relaxations along the path, in VASP (3 atoms): 917 s on 16 vCPUs (Intel Xeon)."]}